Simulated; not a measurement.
{"material": "Fm-3m TaC(100) on R-3m GeSb₂Te₄(0001)", "family": "metals on semiconductors and insulators", "design": {"substrate": "GeSb2Te4", "film": "TaC", "fit": 1}, "method": "One abrupt interface between two stoichiometric slabs in vacuum, at 0 K, with the film strained to the substrate. Indices are on the axes of each space group's standard setting. Each crystal was relaxed beforehand in r²SCAN+rVV10 in VASP. The learned potential PET-MAD ranked its faces and endings, and with D3 chose the arrangement, and but for magnetic metals and some other magnets set the film's thinning and inner displacements and each slab's far face, which DFT holds as they are. r²SCAN+rVV10 in our DFT code (PAW, 480 eV, dipole correction) relaxed up to 6 Å on each side of the interface, and the same atoms of each slab alone, for up to three pairs of endings. The values are those of the pair with the highest work of separation less the cost of its two cuts, which is the potential's less what the bare slabs gain in DFT. Band edges are those of the unstrained bulk crystals in HSE06, plus any spin–orbit shift, lined up by the atoms' potentials in each slab's middle, and followed to the interface along any field there. The spin–orbit shifts of GeSb₂Te₄ are HSE06's own, on that build. They're how far the whole zone's edges move, against the mean potential, when the coupling is turned on.", "check_against_measurements": {"summary": "The barriers were compared with published measurements on 249 pairs, whatever face was measured and with a pair's two barriers related by its measured gap, and were 0.45 eV off for electrons and 0.53 for holes (root mean square), with the largest misses on wide gaps. Their differences between two substrates under one metal beat predicting none, though for electrons only narrowly without the gaps of over 5 eV, but those between two metals on one substrate didn't: they were 0.44 eV off against 0.38, though 70% of those measured at 0.2 eV or more had the right sign. The works were compared with those of 62 pairs, mostly from liquid drops on ceramics or glass and then raised by 28% (the median by which the solid metals' calculated surface energies exceed their liquids' measured surface tensions), and were 0.76 J/m² too high on average, most of all on nitrides, SiC and diamond, and their differences were worse than predicting none (1.04 against 0.54 J/m²). The dipole is unchecked. Where two metals' barriers were calculated to differ by 0.65 eV or more, the measured difference was typically a third of that, so a ranking of metals is the calculation's, and may not hold in real contacts. The 25 electron barriers that were calculated at 0.6 eV or less, with 1.5 eV or more for holes, were 0.5 eV too low on average. About a fifth of the library was added after this comparison: most of its magnets, ordered alloys and semimetals, every crystal of over 24 atoms, and those with Pr, Nd or a noble gas. Eleven electron barriers with those metals, seven of them Cr's, were then 0.77 eV off, or 0.43 without Cr on BN, which was 2.2 eV too low. Three more were stopped unfinished.", "properties": {"electron barrier": {"bar": "missed, with an error in a change of substrate of 0.63 eV, against a bar of 0.40 and 1.31 for predicting no change", "least_change_taken_as_resolved": "0.65 eV"}, "hole barrier": {"bar": "missed, with an error in a change of substrate of 0.80 eV, against a bar of 0.40 and 1.71 for predicting no change", "least_change_taken_as_resolved": "0.8 eV"}}, "failed": {"a barrier's change between two metals on one substrate": "an error of 0.44 eV, against a bar of 0.40 and 0.38 for predicting no change", "work of separation": "an error in a change of 1.04 J/m², against a bar of 0.45 and 0.54 for predicting no change"}}, "known_limit": "Against measurements of liquid metals on crystals with a gap, this method's works of separation did worse than predicting no change. They are those of ideal, clean faces, and can be many times the measured ones, above all on diamond, SiC and nitrides. Our DFT code often warns that a k-mesh, which is shifted off Γ, lacks the crystal's symmetry. For 107 bulk crystals with that warning, the HSE06 gaps were within 0.1 eV of VASP's. Its effect on the slabs is untested.", "warnings": ["GeSb₂Te₄ is a small ordered cell, which stands for a crystal whose mixed atoms are usually disordered. Its gap and band edges may differ from a random one's by a few tenths of an eV.", "Nothing tests how far the two crystals would react in time, or whether this interface could be grown. Other faces, endings or oxygen contents can give very different values."], "caution": "Some of these results are doubtful; see the notes after them.", "substrate": {"formula": "GeSb2Te4", "space_group": "R-3m", "lattice_lengths_A": [4.26, 4.26, 41.25], "face": "(0001)", "cells_in_the_ending": 1, "outer_planes_before_relaxing": "Te, Sb at 1.7 Å", "on_the_relaxed_bare_face": "each element's outermost atom lies at a depth of 0.0 Å for Te, 1.7 Å for Sb and 5.4 Å for Ge", "hse06_gap_eV": 0.12, "r2scan_rvv10_gap_without_spin_orbit_coupling_eV": 0.31, "spin_orbit_coupling_included": true, "bare_ionisation_energy_eV": 4.6, "bare_electron_affinity_eV": 4.47}, "film": {"formula": "TaC", "space_group": "Fm-3m", "lattice_lengths_A": [4.455, 4.455, 4.455], "face": "(100)", "cells_in_the_ending": 1, "outer_planes_before_relaxing": "TaC, TaC at 2.2 Å", "on_the_relaxed_bare_face": "each element's outermost atom lies at a depth of 0.0 Å for C and 0.2 Å for Ta", "note": "The lattice lengths are the unstrained crystal's, and the bare levels the strained film's.", "bare_work_function_eV": 3.55}, "fit": "5 cells of TaC(100) on 3 of GeSb₂Te₄(0001), with [001] along [1-210], in 47.1 Å² and 102 atoms; the film is strained by −0.6% and −4.4% in the plane and +0.8% along its normal", "values": {"electron_barrier_eV": null, "hole_barrier_eV": null, "work_of_separation_J_per_m2": 0.65, "shortest_distance_across_A": 3.08, "interface_dipole_eV": null}, "standard_errors": {"electron_barrier_eV": null, "hole_barrier_eV": null, "interface_dipole_eV": null}, "definitions": {"electron_barrier_eV": "The substrate's conduction edge less the Fermi level.", "hole_barrier_eV": "The Fermi level less the substrate's valence edge.", "work_of_separation_J_per_m2": "The energy to part the interface into two relaxed slabs, with the film still strained.", "shortest_distance_across_A": "The shortest distance between an atom of the substrate and one of the film.", "interface_dipole_eV": "How far joining raises the film's levels against the substrate's, from where a common vacuum level puts them.", "standard_errors": "Rough allowances for tied endings, a field in a slab, charge in r²SCAN's bands or a semimetal's gap on the k-mesh. They aren't statistical, and leave out the method's own error."}, "search": ["the learned potential PET-MAD, with D3's dispersion, relaxed 32 placings, and has a work of separation of 0.66 J/m² for this one", "GeSb₂Te₄ ends, before relaxing and in one cell of its face, in Te, Sb at 1.7 Å", "TaC ends, before relaxing and in one cell of its face, in TaC, TaC at 2.2 Å"], "other_endings": [], "bonding": "shortest distance across 3.08 Å (C–Te, the film's atom first); contacts within 1.17 times their covalent radii and 0.7 Å of both atoms' shortest: Ta–Te 6.4 per nm² at 3.14–3.21 Å", "structure": {"cell_A": [[4.26, 0.0, 0.0], [-2.13, 11.067, 0.0], [0.0, 0.0, 51.84]], "symbols": "Te Sb Te Ge Te Sb Te Te Sb Te Ge Te Sb Te Te Sb Te Ge Te Sb Te Te Sb Te Ge Te Sb Te Te Sb Te Ge Te Sb Te Te Sb Te Ge Te Sb Te Ta C Ta C Ta C Ta C Ta C Ta C Ta C Ta C Ta C Ta C Ta C Ta C Ta C Ta C Ta C Ta C Ta C Ta C Ta C Ta C Ta C Ta C Ta C Ta C Ta C Ta C Ta C Ta C Ta C Ta C", "substrate_atoms": 42, "positions_from_the_learned_potential_A": [[0.0, 2.46, 6.53], [2.14, 1.23, 8.23], [0.0, 0.0, 10.24], [-0.0, 2.46, 11.9], [2.13, 1.23, 13.59], [2.13, 3.69, 15.6], [-0.0, 2.46, 17.3], [2.13, 1.23, 20.25], [0.0, 0.0, 21.95], [0.0, 2.46, 23.96], [2.13, 1.23, 25.65], [2.25, 3.66, 27.35], [-0.02, 2.46, 29.29], [2.39, 1.22, 31.09], [2.13, 6.15, 6.53], [0.01, 4.92, 8.23], [2.13, 3.69, 10.24], [2.13, 6.15, 11.9], [-0.0, 4.92, 13.59], [-0.0, 7.38, 15.6], [2.13, 6.15, 17.3], [-0.0, 4.92, 20.25], [2.13, 3.69, 21.95], [2.13, 6.15, 23.96], [-0.0, 4.92, 25.65], [-0.08, 7.4, 27.35], [2.04, 6.17, 29.31], [-0.18, 5.01, 31.05], [0.0, 9.84, 6.53], [2.14, 8.61, 8.23], [0.0, 7.38, 10.24], [-0.0, 9.84, 11.9], [2.13, 8.61, 13.59], [2.13, 11.07, 15.6], [-0.0, 9.84, 17.3], [2.13, 8.61, 20.25], [0.0, 7.38, 21.95], [0.0, 9.84, 23.96], [2.13, 8.61, 25.65], [4.21, 0.0, 27.41], [0.09, 9.83, 29.34], [2.03, 8.49, 31.09], [-0.73, 7.85, 45.06], [-0.73, 5.63, 45.31], [1.39, 7.84, 42.9], [-0.74, 7.84, 42.98], [-0.74, 7.84, 40.72], [-0.74, 10.05, 40.72], [1.4, 7.84, 38.42], [-0.73, 7.84, 38.5], [-0.72, 7.81, 36.26], [1.4, 7.85, 36.18], [1.41, 7.86, 34.05], [-0.71, 7.85, 33.89], [1.4, 1.21, 45.06], [-0.73, 10.06, 45.31], [3.52, 1.2, 42.9], [1.39, 1.2, 42.98], [1.39, 1.2, 40.72], [1.39, 3.41, 40.72], [3.52, 1.2, 38.44], [1.39, 1.2, 38.51], [1.38, 1.2, 36.3], [3.5, 1.2, 36.2], [3.5, 1.21, 34.09], [1.36, 1.2, 33.96], [1.4, 10.06, 45.06], [1.4, 7.84, 45.31], [-0.74, 10.06, 42.9], [1.39, 10.06, 42.98], [1.39, 10.05, 40.72], [3.52, 1.2, 40.72], [-0.74, 10.06, 38.44], [1.39, 10.05, 38.51], [1.39, 10.06, 36.29], [-0.74, 10.05, 36.23], [-0.74, 10.06, 34.16], [1.38, 10.08, 33.93], [1.4, 5.63, 45.06], [1.4, 3.42, 45.31], [-0.74, 5.63, 42.9], [1.39, 5.63, 42.98], [1.39, 5.63, 40.72], [1.39, 7.84, 40.72], [-0.73, 5.63, 38.42], [1.39, 5.63, 38.5], [1.41, 5.66, 36.26], [-0.73, 5.62, 36.17], [-0.71, 5.62, 34.05], [1.43, 5.63, 33.9], [3.53, 3.42, 45.06], [3.53, 1.2, 45.31], [1.39, 3.41, 42.9], [3.52, 3.41, 42.98], [3.52, 3.41, 40.72], [-0.74, 5.63, 40.72], [1.39, 3.42, 38.44], [3.52, 3.42, 38.51], [3.52, 3.41, 36.29], [1.39, 3.42, 36.22], [1.39, 3.42, 34.15], [3.52, 3.4, 33.93]], "relaxed_positions_A": [[0.0, 2.46, 6.53], [2.14, 1.23, 8.23], [0.0, 0.0, 10.24], [0.0, 2.46, 11.9], [2.13, 1.23, 13.59], [2.13, 3.69, 15.6], [0.0, 2.46, 17.3], [2.13, 1.23, 20.25], [0.0, 0.0, 21.95], [0.0, 2.46, 23.96], [2.13, 1.23, 25.65], [2.2, 3.67, 27.33], [-0.05, 2.46, 29.28], [2.36, 1.21, 31.1], [2.13, 6.15, 6.53], [0.01, 4.92, 8.23], [2.13, 3.69, 10.24], [2.13, 6.15, 11.9], [0.0, 4.92, 13.59], [0.0, 7.38, 15.6], [2.13, 6.15, 17.3], [0.0, 4.92, 20.25], [2.13, 3.69, 21.95], [2.13, 6.15, 23.96], [0.0, 4.92, 25.65], [-0.04, 7.39, 27.35], [2.08, 6.17, 29.32], [-0.1, 4.95, 31.06], [0.0, 9.84, 6.53], [2.14, 8.61, 8.23], [0.0, 7.38, 10.24], [0.0, 9.84, 11.9], [2.13, 8.61, 13.59], [2.13, 11.07, 15.6], [0.0, 9.84, 17.3], [2.13, 8.61, 20.25], [0.0, 7.38, 21.95], [0.0, 9.84, 23.96], [2.13, 8.61, 25.65], [4.23, -0.01, 27.39], [0.13, 9.85, 29.34], [2.06, 8.51, 31.11], [-0.76, 7.81, 45.1], [-0.76, 5.6, 45.35], [1.37, 7.81, 42.95], [-0.77, 7.81, 43.03], [-0.76, 7.81, 40.76], [-0.76, 10.02, 40.76], [1.37, 7.81, 38.46], [-0.76, 7.81, 38.53], [-0.76, 7.79, 36.28], [1.37, 7.81, 36.24], [1.38, 7.81, 34.09], [-0.75, 7.8, 33.97], [1.37, 1.17, 45.1], [-0.76, 10.03, 45.35], [3.5, 1.17, 42.95], [1.36, 1.17, 43.03], [1.37, 1.17, 40.76], [1.37, 3.38, 40.76], [3.5, 1.17, 38.47], [1.37, 1.17, 38.54], [1.36, 1.17, 36.3], [3.49, 1.16, 36.25], [3.48, 1.16, 34.11], [1.34, 1.16, 34.01], [1.37, 10.03, 45.1], [1.37, 7.81, 45.35], [-0.76, 10.02, 42.95], [1.36, 10.02, 43.03], [1.37, 10.02, 40.76], [3.5, 1.17, 40.76], [-0.76, 10.02, 38.47], [1.37, 10.02, 38.54], [1.36, 10.02, 36.29], [-0.77, 10.01, 36.25], [-0.77, 10.02, 34.15], [1.36, 10.03, 33.99], [1.37, 5.6, 45.1], [1.37, 3.39, 45.35], [-0.76, 5.6, 42.95], [1.36, 5.6, 43.03], [1.37, 5.59, 40.76], [1.37, 7.81, 40.76], [-0.76, 5.59, 38.46], [1.37, 5.59, 38.53], [1.37, 5.6, 36.27], [-0.76, 5.59, 36.23], [-0.75, 5.58, 34.09], [1.39, 5.59, 33.97], [3.5, 3.39, 45.1], [3.5, 1.17, 45.35], [1.37, 3.38, 42.95], [3.49, 3.38, 43.03], [3.5, 3.38, 40.76], [-0.76, 5.59, 40.76], [1.37, 3.38, 38.47], [3.5, 3.38, 38.54], [3.49, 3.38, 36.29], [1.37, 3.38, 36.24], [1.36, 3.37, 34.15], [3.49, 3.37, 33.99]], "largest_force_eV_per_A": 0.037}, "notes_on_the_results": {"warnings": ["Spin–orbit coupling may close or invert GeSb₂Te₄'s gap, so its edges may be out by a few tenths of an eV.", "The Fermi level has reached r²SCAN's own conduction band, whose carriers hold it back, so the barriers are less sure. The edges are read just behind the relaxed atoms.", "The comparison with measurements had no search of the whole zone, and took every spin–orbit shift from r²SCAN, so it doesn't test how the edges of GeSb₂Te₄ are found here."], "why_null": "Values of electron_barrier_eV, hole_barrier_eV and interface_dipole_eV that aren't known to be sound are left out."}, "run_times": ["structure search with the learned potential PET-MAD and D3 (102 atoms): 128 s on 16 vCPUs (AMD EPYC).", "r²SCAN+rVV10 potentials and edges of a bulk crystal in our DFT code (7 atoms): 18 s on 16 vCPUs (Intel Xeon).", "HSE06 band edges of a bulk crystal in our DFT code (7 atoms): 31 s on 16 vCPUs (AMD EPYC).", "r²SCAN+rVV10 relaxation of a slab in our DFT code, 3 runs (42 to 102 atoms): 69 to 491 s each on 16 vCPUs (AMD EPYC, Intel Xeon).", "r²SCAN+rVV10 single point of a slab in our DFT code, 3 runs (42 to 102 atoms): 67 to 386 s each on 16 vCPUs (AMD EPYC, Intel Xeon).", "HSE06 band edges of GeSb₂Te₄, at listed points and over the zone, in our DFT code (7 atoms): 35 s on 16 vCPUs (Intel Xeon).", "HSE06 band edges of GeSb₂Te₄ over the zone, without and with spin–orbit coupling, each started from r²SCAN, in our DFT code (7 atoms): 131 s on 16 vCPUs (Intel Xeon)."]}